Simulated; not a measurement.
{"formula": "K2U3O8(SeO3)2", "space_group": "P-1", "property": "Bader charges", "method": {"name": "r²SCAN, with Bader's analysis of the density", "program": "our DFT code", "known_error": "In our tests on over 100 crystals, our DFT code's and VASP's mean charges of an element differed by 0.01 e in the median, and by about 0.3 e at most, in perchlorates, where our DFT code's match a calculation with all the electrons."}, "notes": ["Sites are numbered by element in the order of the structure's list, and are given only where an element's atoms differ by 0.05 e or more.", "A Bader charge is not an oxidation state: in a salt it's usually smaller, and in an alloy it also counts how the atoms share the space.", "Our own script averages the atoms' charges, and gives any maximum of the density on a bond between two like atoms of a non-metal or metalloid to those atoms.", "The values leave out spin–orbit coupling.", "The remaining notes are on the crystal's structure and ground state.", "Where empty 5f levels set the gap, that in r²SCAN can be far narrower than a hybrid functional's, and we haven't tested it against measurement.", "With spin–orbit coupling a gap in r²SCAN is usually too narrow, so it needn't be nearer the real one than the gap without."], "values": {"mean_charges_e": {"K": 0.89, "U": 3.06, "Se": 2.11, "O": -1.08}, "charges_of_unlike_sites_e": {"O1": -0.98, "O2": -1.17, "O3": -1.15, "O4": -1.18, "O5": -1.16, "O6": -0.96, "O7": -0.99}, "mean_basin_volumes_Å3": {"K": 20.2, "U": 14.4, "Se": 17.8, "O": 16.5}}, "structure": {"cell": {"a": 7.094, "b": 6.943, "c": 8.175, "alpha": 105.52, "beta": 103.64, "gamma": 100.49}, "sites": [["K", "2i", 0.2975, 0.6162, 0.1497], ["U", "1a", 0, 0, 0], ["U", "2i", 0.4035, 0.8231, 0.767], ["Se", "2i", 0.173, 0.3146, 0.4467], ["O", "2i", 0.0405, 0.2242, 0.9276], ["O", "2i", 0.0457, 0.7464, 0.7217], ["O", "2i", 0.265, 0.5686, 0.4758], ["O", "2i", 0.2898, 0.1967, 0.3045], ["O", "2i", 0.3147, 0.9754, 0.01], ["O", "2i", 0.3886, 0.0324, 0.677], ["O", "2i", 0.4139, 0.6022, 0.8445]], "relaxed_in": "r²SCAN", "starting_structure": "a guess, made by putting other elements into another crystal's structure, and relaxing or resizing it with learned potentials"}, "ground_state": {"method": "r²SCAN", "program": "our DFT code", "energy_above_hull_meV_per_atom": 0, "magnetic_order": "none"}, "notes_on_the_results": {"notes": ["The basins leave out 4% of the cell, where the density is under 0.001 electrons per bohr³."]}, "run_times": {"this_property": ["Our DFT code, r²SCAN single point with Bader charges (21 atoms, 120 k-points): 23 s on 16 vCPUs (AMD EPYC)."]}}